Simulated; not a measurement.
{"material": "Pm-3m LaAlO₃(100) on Pnma Na₂S₅(011)", "family": "junctions of semiconductors and insulators", "design": {"substrate": "Na2S5", "film": "LaAlO3 Pm-3m", "fit": 1}, "method": "One abrupt interface between two stoichiometric slabs in vacuum, at 0 K, with the film strained to the substrate. Indices are on the axes of each space group's standard setting. Each crystal was relaxed beforehand in r²SCAN+rVV10 in VASP. The learned potential PET-MAD ranked its faces and endings, and with D3 chose the arrangement, and but for magnetic metals and some other magnets set the film's thinning and inner displacements and each slab's far face, which DFT holds as they are. r²SCAN+rVV10 in our DFT code (PAW, 480 eV, dipole correction) relaxed up to 6 Å on each side of the interface, and the same atoms of each slab alone, for up to three pairs of endings. The values are those of the pair with the highest work of separation less the cost of its two cuts, which is the potential's less what the bare slabs gain in DFT. Band edges are those of the unstrained bulk crystals in HSE06, plus any spin–orbit shift from r²SCAN in VASP, lined up by the atoms' potentials in each slab's middle, and followed to the interface along any field there.", "check_against_measurements": {"summary": "The valence offsets were compared with published measurements on 103 pairs, whatever face was measured, and the conduction offsets on 40, many of them derived from measured gaps. They were 0.91 and 0.93 eV off (root mean square). Half of the valence offsets were within 0.38 eV, but 19 missed by over 1 eV, and the worst by 3.9 eV. Sorted afterwards, those with a face that is said to be made neutral by a partly filled plane, or with a warning of a field, did no better than predicting no change, and those with a gap of over 6 eV were about 1.2 eV off. The work and the dipole are unchecked. About a fifth of the library was added after this comparison: most of its magnets, ordered alloys and semimetals, every crystal of over 24 atoms, and those with Pr, Nd or a noble gas.", "properties": {"valence offset": {"bar": "missed, with a mean error in a change of 0.92 eV, against a bar of 0.35 and 1.76 for predicting no change", "least_change_taken_as_resolved": "0.95 eV"}, "conduction offset": {"bar": "missed, with a mean error in a change of 0.70 eV, against a bar of 0.35 and 1.42 for predicting no change", "least_change_taken_as_resolved": "0.95 eV"}}}, "warnings": ["Only those faces of Na₂S₅ that have small cells were tried, so it may have one of lower energy.", "Nothing tests how far the two crystals would react in time, or whether this interface could be grown. Other faces, endings or oxygen contents can give very different values."], "caution": "Some of these results are doubtful; see the notes after them.", "substrate": {"formula": "Na2S5", "space_group": "Pnma", "lattice_lengths_A": [7.573, 14.385, 5.74], "face": "(011)", "cells_in_the_ending": 1, "outer_planes_before_relaxing": "NaS₄, S₄ at 1.5 Å, Na₂S₂ at 2.5 Å, Na₄ at 2.9 Å (the cut goes through a plane of Na₂S₈, and leaves it partly filled, with NaS₄)", "on_the_relaxed_bare_face": "each element's outermost atom lies at a depth of 0.0 Å for S and 0.7 Å for Na", "hse06_gap_eV": 2.78, "r2scan_rvv10_gap_without_spin_orbit_coupling_eV": 1.96, "spin_orbit_coupling_included": false, "bare_ionisation_energy_eV": 5.29, "bare_electron_affinity_eV": 2.51}, "film": {"formula": "LaAlO3", "space_group": "Pm-3m", "lattice_lengths_A": [3.775, 3.775, 3.775], "face": "(100)", "cells_in_the_ending": 4, "outer_planes_before_relaxing": "La₂O₂, Al₄O₈ at 1.9 Å", "on_the_relaxed_bare_face": "each element's outermost atom lies at a depth of 0.0 Å for O, 0.2 Å for La and 1.8 Å for Al", "note": "The lattice lengths are the unstrained crystal's, and the bare levels the strained film's.", "hse06_gap_eV": 4.87, "r2scan_rvv10_gap_without_spin_orbit_coupling_eV": 4.0, "spin_orbit_coupling_included": true, "bare_ionisation_energy_eV": 4.97, "bare_electron_affinity_eV": 0.1}, "fit": "8 cells of LaAlO₃(100) on 1 of Na₂S₅(011), with [010] along [100], in 117.3 Å² and 312 atoms; the film is strained by +2.6% and +0.3% in the plane and −0.8% along its normal", "values": {"valence_offset_eV": -0.21, "conduction_offset_eV": 1.88, "work_of_separation_J_per_m2": 0.9, "shortest_distance_across_A": 2.44, "interface_dipole_eV": -0.53, "alignment": "straddling (type I), with the lower conduction edge in Na₂S₅ and the higher valence edge in Na₂S₅"}, "standard_errors": {"work_of_separation_J_per_m2": 0.09, "valence_offset_eV": 0.62, "conduction_offset_eV": 0.62, "interface_dipole_eV": 0.02, "shortest_distance_across_A": 0.42}, "definitions": {"valence_offset_eV": "The film's valence edge less the substrate's.", "conduction_offset_eV": "The film's conduction edge less the substrate's.", "work_of_separation_J_per_m2": "The energy to part the interface into two relaxed slabs, with the film still strained.", "shortest_distance_across_A": "The shortest distance between an atom of the substrate and one of the film.", "interface_dipole_eV": "How far joining raises the film's levels against the substrate's, from where a common vacuum level puts them.", "standard_errors": "Rough allowances for tied endings, a field in a slab, charge in r²SCAN's bands or a semimetal's gap on the k-mesh. They aren't statistical, and leave out the method's own error."}, "search": ["the learned potential PET-MAD, with D3's dispersion, relaxed 32 placings of 3 pairs of endings, and has a work of separation of 0.99 J/m² for this one", "Na₂S₅ ends, before relaxing and in one cell of its face, in NaS₄, S₄ at 1.5 Å, Na₂S₂ at 2.5 Å, Na₄ at 2.9 Å (the cut goes through a plane of Na₂S₈, and leaves it partly filled, with NaS₄)", "LaAlO₃(100) is made neutral by a partly filled outer plane, and ends, before relaxing and in 4 cells of its face, in La₂O₂, Al₄O₈ at 1.9 Å"], "other_endings": ["in the same DFT with LaAlO₃ ending in O, La₄O₄ at 1.9 Å, which ranks 0.00 J/m² behind: valence offset −1.44 eV, conduction offset +0.65 eV, dipole −0.49 eV and work of separation 0.71 J/m², with a bare ionisation energy of 6.24 eV for LaAlO₃ and O–S nearest across (its joined cell's furthest atom, of S, moved 2.02 Å; less sure, for a rearranged joined cell and the start of a reaction or of mixing)", "in the same DFT with LaAlO₃ ending in Al₄O₇, La₄O₄ at 1.9 Å, which ranks 0.30 J/m² behind: valence offset −1.03 eV, conduction offset +1.06 eV, dipole +0.73 eV and work of separation 0.43 J/m², with a bare ionisation energy of 7.05 eV for LaAlO₃ and O–Na nearest across (its joined cell's furthest atom, of S, moved 1.19 Å)", "another pair of endings ties with the first, in this ranking or in the potential's alone, so its values could have come first"], "bonding": "shortest distance across 2.44 Å (O–Na, the film's atom first); contacts within 1.17 times their covalent radii and 0.7 Å of both atoms' shortest: O–Na 9.4 per nm² at 2.44–2.66 Å, Al–Na 3.4 per nm² at 2.93–3.07 Å, La–S 10.2 per nm² at 3.25–3.59 Å, La–Na 2.6 per nm² at 3.69–3.87 Å", "structure": {"cell_A": [[7.573, 0.0, 0.0], [0.0, 15.488, 0.0], [0.0, 0.0, 56.0]], "symbols": "S S Na S S S S S S S S Na Na Na Na Na Na S S S S S S S S S S Na Na S S S S S S S S S S Na Na Na Na Na Na S S S S S S S S S S Na Na S S S S S S S S S S Na Na Na Na Na Na S S S S S S S S S S Na Na S S S S S S S S S S Na Na Na Na Na Na S S S S S S S S Na S S La O La O Al O O Al O O Al O O Al O O La O La O La O La O Al O O Al O O Al O O Al O O La O La O La O La O Al O O Al O O Al O O Al O O La O La O La O La O Al O O Al O O Al O O Al O O La O La O La O La O Al O O Al O O Al O O Al O O La O La O La O La O Al O O Al O O Al O O Al O O La O La O La O La O Al O O Al O O Al O O Al O O La O La O La O La O Al O O Al O O Al O O Al O O La O La O La O La O Al O O Al O O Al O O Al O O La O La O La O La O Al O O Al O O Al O O Al O O La O La O", "substrate_atoms": 112, "positions_from_the_learned_potential_A": [[5.11, 3.13, 7.61], [6.46, 11.02, 7.45], [7.29, 7.17, 8.29], [7.16, 12.92, 7.7], [4.28, 5.03, 7.75], [4.23, 1.88, 8.97], [7.28, 9.83, 8.97], [6.08, 13.82, 9.18], [5.2, 5.99, 9.35], [2.26, 14.19, 10.14], [1.57, 6.33, 10.09], [7.1, 4.09, 10.31], [4.17, 12.02, 10.13], [3.79, 8.11, 10.56], [7.52, 0.33, 10.48], [0.38, 12.16, 10.59], [3.39, 4.19, 10.62], [5.28, 2.03, 10.75], [6.04, 9.83, 10.62], [1.5, 2.4, 11.67], [2.23, 10.21, 11.59], [3.45, 14.32, 11.8], [0.34, 6.54, 11.75], [4.85, 5.18, 12.97], [6.5, 12.93, 12.97], [0.32, 3.41, 13.03], [3.45, 11.14, 12.97], [7.56, 9.17, 13.07], [3.78, 1.38, 13.11], [7.26, 14.85, 13.22], [4.1, 7.1, 13.22], [2.7, 13.05, 13.28], [1.1, 5.32, 13.25], [4.1, 3.97, 14.47], [7.26, 11.71, 14.47], [6.03, 0.35, 14.54], [5.33, 8.1, 14.54], [2.25, 0.71, 15.44], [1.54, 8.46, 15.44], [7.18, 6.2, 15.54], [4.18, 13.95, 15.54], [3.79, 10.17, 15.78], [0.0, 2.43, 15.78], [0.39, 14.14, 16.02], [3.39, 6.39, 16.02], [5.33, 4.14, 16.12], [6.03, 11.89, 16.12], [1.54, 4.5, 17.02], [2.25, 12.24, 17.02], [3.48, 0.88, 17.09], [0.31, 8.63, 17.09], [4.87, 7.31, 18.32], [6.49, 15.05, 18.32], [0.31, 5.51, 18.33], [3.48, 13.25, 18.33], [0.0, 11.23, 18.45], [3.79, 3.49, 18.45], [7.26, 1.47, 18.56], [4.1, 9.22, 18.56], [2.71, 15.16, 18.58], [1.08, 7.41, 18.58], [4.1, 6.1, 19.81], [7.26, 13.84, 19.81], [6.03, 2.48, 19.87], [5.33, 10.22, 19.87], [2.25, 2.84, 20.77], [1.54, 10.58, 20.77], [7.18, 8.33, 20.87], [4.18, 0.59, 20.87], [3.79, 12.3, 21.11], [0.0, 4.55, 21.11], [0.39, 0.78, 21.35], [3.39, 8.52, 21.35], [5.33, 6.27, 21.45], [6.03, 14.01, 21.45], [1.54, 6.63, 22.35], [2.25, 14.37, 22.35], [3.48, 3.01, 22.42], [0.31, 10.76, 22.42], [5.02, 9.44, 23.7], [6.32, 1.52, 23.64], [0.31, 7.63, 23.65], [3.37, 15.33, 23.8], [7.55, 13.35, 23.64], [3.82, 5.59, 23.72], [7.07, 3.45, 23.75], [4.21, 11.37, 23.92], [2.68, 1.79, 23.94], [1.07, 9.55, 23.92], [4.3, 8.13, 25.16], [7.16, 0.31, 25.13], [5.98, 4.44, 25.19], [5.35, 12.46, 25.26], [2.21, 4.94, 25.93], [1.35, 12.59, 27.49], [6.9, 10.4, 26.16], [4.24, 2.6, 26.32], [3.79, 14.35, 26.82], [7.55, 6.49, 26.14], [0.65, 2.68, 26.11], [2.86, 10.38, 26.1], [5.47, 8.19, 26.86], [6.14, 0.54, 26.92], [1.2, 8.71, 27.67], [1.93, 0.97, 27.9], [3.38, 5.16, 27.61], [2.81, 12.42, 28.98], [2.7, 9.05, 29.09], [3.26, 2.04, 29.07], [4.25, 6.77, 30.1], [2.57, 4.02, 29.11], [3.89, 10.67, 28.64], [3.72, 14.52, 48.33], [2.46, 8.71, 48.55], [3.72, 10.65, 48.34], [2.46, 12.58, 48.55], [2.03, 8.71, 46.72], [4.21, 8.71, 46.77], [2.25, 14.52, 46.58], [2.03, 12.58, 46.72], [4.21, 12.58, 46.77], [2.25, 10.64, 46.58], [6.03, 8.71, 46.52], [0.25, 8.71, 46.5], [5.9, 14.52, 46.79], [6.03, 12.58, 46.52], [0.25, 12.58, 46.5], [5.9, 10.64, 46.78], [4.06, 14.52, 44.77], [2.24, 8.71, 44.8], [4.06, 10.65, 44.77], [2.24, 12.58, 44.8], [0.32, 14.52, 44.83], [5.93, 8.7, 44.74], [0.32, 10.65, 44.83], [5.93, 12.58, 44.74], [2.19, 8.71, 42.91], [4.08, 8.71, 42.91], [2.19, 14.52, 42.91], [2.19, 12.58, 42.91], [4.08, 12.58, 42.91], [2.19, 10.64, 42.91], [5.98, 8.71, 42.91], [0.3, 8.71, 42.91], [5.98, 14.52, 42.91], [5.98, 12.58, 42.91], [0.3, 12.58, 42.91], [5.98, 10.64, 42.91], [4.08, 14.52, 41.04], [2.19, 8.71, 41.04], [4.08, 10.64, 41.04], [2.19, 12.58, 41.04], [0.3, 14.52, 41.04], [5.98, 8.71, 41.04], [0.3, 10.64, 41.04], [5.98, 12.58, 41.04], [2.19, 8.71, 39.16], [4.08, 8.71, 39.16], [2.19, 14.52, 39.16], [2.19, 12.58, 39.16], [4.08, 12.58, 39.16], [2.19, 10.64, 39.16], [5.98, 8.71, 39.16], [0.3, 8.71, 39.16], [5.98, 14.52, 39.16], [5.98, 12.58, 39.16], [0.3, 12.58, 39.16], [5.98, 10.64, 39.16], [4.08, 14.52, 37.29], [2.19, 8.71, 37.29], [4.08, 10.64, 37.29], [2.19, 12.58, 37.29], [0.3, 14.52, 37.29], [5.98, 8.71, 37.29], [0.3, 10.64, 37.29], [5.98, 12.58, 37.29], [2.19, 8.7, 35.44], [4.09, 8.82, 35.43], [2.31, 14.51, 35.52], [2.19, 12.58, 35.44], [4.09, 12.46, 35.42], [2.09, 10.64, 35.4], [5.98, 8.73, 35.42], [0.29, 8.59, 35.46], [5.86, 14.51, 35.4], [5.98, 12.57, 35.42], [0.29, 12.69, 35.46], [6.09, 10.65, 35.47], [4.07, 14.49, 33.53], [2.15, 8.55, 33.6], [4.11, 10.67, 33.47], [2.13, 12.69, 33.6], [0.27, 14.49, 33.56], [6.03, 8.75, 33.54], [0.27, 10.67, 33.5], [6.03, 12.53, 33.53], [2.22, 8.73, 31.81], [4.04, 8.57, 31.79], [1.97, 14.52, 31.53], [2.21, 12.59, 31.79], [4.03, 12.67, 31.82], [2.25, 10.64, 31.86], [5.87, 8.72, 31.66], [0.4, 8.8, 31.6], [6.13, 14.51, 31.8], [5.84, 12.6, 31.6], [0.4, 12.44, 31.57], [5.95, 10.64, 31.72], [7.53, 14.54, 29.85], [6.15, 8.6, 29.85], [7.44, 10.65, 29.88], [6.18, 12.6, 29.78], [3.72, 6.77, 48.33], [2.46, 0.96, 48.55], [3.72, 2.9, 48.34], [2.46, 4.84, 48.55], [2.03, 0.97, 46.72], [4.21, 0.96, 46.77], [2.25, 6.77, 46.58], [2.03, 4.84, 46.72], [4.21, 4.83, 46.77], [2.25, 2.9, 46.58], [6.03, 0.97, 46.52], [0.25, 0.97, 46.5], [5.9, 6.77, 46.79], [6.03, 4.84, 46.52], [0.25, 4.84, 46.5], [5.9, 2.9, 46.78], [4.06, 6.78, 44.77], [2.24, 0.96, 44.8], [4.06, 2.91, 44.77], [2.24, 4.84, 44.8], [0.32, 6.78, 44.83], [5.93, 0.96, 44.74], [0.32, 2.91, 44.83], [5.93, 4.83, 44.74], [2.19, 0.96, 42.91], [4.08, 0.96, 42.91], [2.19, 6.77, 42.91], [2.19, 4.84, 42.91], [4.08, 4.84, 42.91], [2.19, 2.9, 42.91], [5.98, 0.96, 42.91], [0.3, 0.96, 42.91], [5.98, 6.77, 42.91], [5.98, 4.84, 42.91], [0.3, 4.84, 42.91], [5.98, 2.9, 42.91], [4.08, 6.77, 41.04], [2.19, 0.96, 41.04], [4.08, 2.9, 41.04], [2.19, 4.84, 41.04], [0.3, 6.77, 41.04], [5.98, 0.96, 41.04], [0.3, 2.9, 41.04], [5.98, 4.84, 41.04], [2.19, 0.96, 39.16], [4.08, 0.96, 39.16], [2.19, 6.77, 39.16], [2.19, 4.84, 39.16], [4.08, 4.84, 39.16], [2.19, 2.9, 39.16], [5.98, 0.96, 39.16], [0.3, 0.96, 39.16], [5.98, 6.77, 39.16], [5.98, 4.84, 39.16], [0.3, 4.84, 39.16], [5.98, 2.9, 39.16], [4.08, 6.77, 37.29], [2.19, 0.96, 37.29], [4.08, 2.9, 37.29], [2.19, 4.84, 37.29], [0.3, 6.77, 37.29], [5.98, 0.96, 37.29], [0.3, 2.9, 37.29], [5.98, 4.84, 37.29], [2.17, 0.95, 35.43], [4.09, 1.07, 35.37], [2.3, 6.78, 35.54], [2.18, 4.85, 35.44], [4.09, 4.74, 35.41], [2.09, 2.91, 35.39], [5.99, 0.97, 35.41], [0.29, 0.84, 35.52], [5.88, 6.77, 35.4], [5.99, 4.81, 35.42], [0.29, 4.95, 35.49], [6.08, 2.89, 35.47], [4.1, 6.78, 33.57], [2.02, 0.83, 33.6], [4.13, 2.91, 33.51], [2.11, 5.04, 33.61], [0.27, 6.79, 33.61], [6.12, 1.01, 33.51], [0.29, 2.89, 33.46], [6.07, 4.77, 33.54], [2.23, 0.96, 31.81], [4.02, 0.84, 31.93], [2.03, 6.76, 31.4], [2.23, 4.82, 31.82], [4.06, 5.01, 31.83], [2.32, 2.93, 31.97], [5.79, 0.91, 31.64], [0.47, 1.18, 31.38], [6.12, 6.76, 31.82], [5.88, 4.84, 31.65], [0.4, 4.67, 31.53], [5.9, 2.89, 31.68], [0.03, 6.79, 29.97], [6.05, 0.87, 29.83], [7.22, 2.83, 29.78], [6.11, 4.95, 29.79]], "relaxed_positions_A": [[5.11, 3.13, 7.61], [6.46, 11.02, 7.45], [7.29, 7.17, 8.29], [7.16, 12.92, 7.7], [4.28, 5.03, 7.75], [4.23, 1.88, 8.97], [7.28, 9.83, 8.97], [6.08, 13.82, 9.18], [5.2, 5.99, 9.35], [2.26, 14.19, 10.14], [1.57, 6.33, 10.09], [7.1, 4.09, 10.31], [4.17, 12.02, 10.13], [3.79, 8.11, 10.56], [7.52, 0.33, 10.48], [0.38, 12.16, 10.59], [3.39, 4.19, 10.62], [5.28, 2.03, 10.75], [6.04, 9.83, 10.62], [1.5, 2.4, 11.67], [2.23, 10.21, 11.59], [3.45, 14.32, 11.8], [0.34, 6.54, 11.75], [4.85, 5.18, 12.97], [6.5, 12.93, 12.97], [0.32, 3.41, 13.03], [3.45, 11.14, 12.97], [7.56, 9.17, 13.07], [3.78, 1.38, 13.11], [7.26, 14.85, 13.22], [4.1, 7.1, 13.22], [2.7, 13.05, 13.28], [1.1, 5.32, 13.25], [4.1, 3.97, 14.47], [7.26, 11.71, 14.47], [6.03, 0.35, 14.54], [5.33, 8.1, 14.54], [2.25, 0.71, 15.44], [1.54, 8.46, 15.44], [7.18, 6.2, 15.54], [4.18, 13.95, 15.54], [3.79, 10.17, 15.78], [0.0, 2.43, 15.78], [0.39, 14.14, 16.02], [3.39, 6.39, 16.02], [5.33, 4.14, 16.12], [6.03, 11.89, 16.12], [1.54, 4.5, 17.02], [2.25, 12.24, 17.02], [3.48, 0.88, 17.09], [0.31, 8.63, 17.09], [4.87, 7.31, 18.32], [6.49, 15.05, 18.32], [0.31, 5.51, 18.33], [3.48, 13.25, 18.33], [0.0, 11.23, 18.45], [3.79, 3.49, 18.45], [7.26, 1.47, 18.56], [4.1, 9.22, 18.56], [2.71, 15.16, 18.58], [1.08, 7.41, 18.58], [4.1, 6.1, 19.81], [7.26, 13.84, 19.81], [6.03, 2.48, 19.87], [5.33, 10.22, 19.87], [2.25, 2.84, 20.77], [1.54, 10.58, 20.77], [7.18, 8.33, 20.87], [4.18, 0.59, 20.87], [3.79, 12.3, 21.11], [0.0, 4.55, 21.11], [0.39, 0.78, 21.35], [3.39, 8.52, 21.35], [5.33, 6.27, 21.45], [6.03, 14.01, 21.45], [1.54, 6.63, 22.35], [2.25, 14.37, 22.35], [3.48, 3.01, 22.42], [0.31, 10.76, 22.42], [4.98, 9.4, 23.58], [6.47, 1.44, 23.84], [0.3, 7.64, 23.64], [3.43, 15.34, 23.74], [7.55, 13.39, 23.7], [3.85, 5.61, 23.77], [7.15, 3.41, 23.97], [4.23, 11.33, 23.76], [2.7, 1.77, 23.92], [1.08, 9.55, 23.92], [4.23, 8.24, 25.16], [7.45, 0.3, 25.29], [5.9, 4.39, 25.29], [5.3, 12.43, 25.13], [2.15, 4.9, 25.82], [1.2, 12.55, 27.49], [6.96, 10.54, 26.21], [4.42, 2.21, 26.31], [4.13, 14.62, 30.06], [7.5, 6.47, 26.14], [0.96, 2.54, 26.37], [2.97, 10.7, 26.12], [5.48, 8.31, 26.78], [6.57, 0.62, 27.16], [1.16, 8.76, 27.61], [2.4, 1.17, 28.38], [3.0, 5.62, 27.54], [2.61, 12.3, 29.01], [2.64, 8.97, 29.07], [3.75, 2.63, 29.04], [4.21, 6.75, 30.15], [2.54, 4.34, 29.06], [3.81, 10.64, 28.72], [3.66, 14.51, 48.37], [2.4, 8.7, 48.58], [3.66, 10.64, 48.37], [2.41, 12.57, 48.58], [1.97, 8.7, 46.76], [4.15, 8.7, 46.8], [2.19, 14.51, 46.61], [1.97, 12.57, 46.76], [4.15, 12.57, 46.8], [2.19, 10.64, 46.61], [5.97, 8.7, 46.56], [0.19, 8.7, 46.54], [5.84, 14.51, 46.82], [5.97, 12.57, 46.56], [0.19, 12.57, 46.54], [5.84, 10.63, 46.82], [4.0, 14.51, 44.8], [2.19, 8.7, 44.84], [4.0, 10.64, 44.8], [2.18, 12.57, 44.84], [0.26, 14.51, 44.86], [5.87, 8.7, 44.77], [0.26, 10.64, 44.86], [5.87, 12.57, 44.77], [2.13, 8.7, 42.94], [4.03, 8.7, 42.94], [2.13, 14.51, 42.94], [2.13, 12.57, 42.94], [4.03, 12.57, 42.94], [2.13, 10.64, 42.94], [5.92, 8.7, 42.94], [0.24, 8.7, 42.94], [5.92, 14.51, 42.94], [5.92, 12.57, 42.94], [0.24, 12.57, 42.94], [5.92, 10.64, 42.94], [4.03, 14.51, 41.07], [2.13, 8.7, 41.07], [4.03, 10.64, 41.07], [2.13, 12.57, 41.07], [0.24, 14.51, 41.07], [5.92, 8.7, 41.07], [0.24, 10.64, 41.07], [5.92, 12.57, 41.07], [2.13, 8.7, 39.2], [4.03, 8.7, 39.2], [2.13, 14.51, 39.2], [2.13, 12.57, 39.2], [4.03, 12.57, 39.2], [2.13, 10.64, 39.2], [5.92, 8.7, 39.2], [0.24, 8.7, 39.2], [5.92, 14.51, 39.2], [5.92, 12.57, 39.2], [0.24, 12.57, 39.2], [5.92, 10.64, 39.2], [4.03, 14.51, 37.32], [2.13, 8.7, 37.32], [4.03, 10.64, 37.32], [2.13, 12.57, 37.32], [0.24, 14.51, 37.32], [5.92, 8.7, 37.32], [0.24, 10.64, 37.32], [5.92, 12.57, 37.32], [2.13, 8.69, 35.46], [4.03, 8.82, 35.43], [2.25, 14.51, 35.52], [2.13, 12.58, 35.46], [4.03, 12.45, 35.43], [2.02, 10.64, 35.4], [5.92, 8.72, 35.45], [0.23, 8.59, 35.47], [5.81, 14.51, 35.41], [5.92, 12.56, 35.45], [0.23, 12.69, 35.46], [6.03, 10.64, 35.47], [4.02, 14.5, 33.58], [2.09, 8.56, 33.61], [4.05, 10.65, 33.51], [2.09, 12.72, 33.61], [0.21, 14.5, 33.6], [5.96, 8.75, 33.55], [0.21, 10.64, 33.55], [5.95, 12.53, 33.54], [2.17, 8.73, 31.83], [3.98, 8.58, 31.78], [1.95, 14.52, 31.44], [2.15, 12.56, 31.81], [3.97, 12.7, 31.75], [2.17, 10.64, 31.87], [5.81, 8.71, 31.67], [0.34, 8.79, 31.6], [6.04, 14.51, 31.8], [5.8, 12.58, 31.64], [0.33, 12.47, 31.59], [5.89, 10.64, 31.73], [7.56, 14.5, 29.9], [6.09, 8.61, 29.84], [7.37, 10.64, 29.88], [6.1, 12.65, 29.8], [3.66, 6.76, 48.37], [2.4, 0.96, 48.58], [3.66, 2.89, 48.37], [2.41, 4.83, 48.58], [1.97, 0.96, 46.76], [4.15, 0.95, 46.8], [2.19, 6.76, 46.61], [1.97, 4.83, 46.76], [4.15, 4.82, 46.8], [2.19, 2.89, 46.61], [5.97, 0.96, 46.56], [0.19, 0.96, 46.54], [5.84, 6.76, 46.82], [5.97, 4.83, 46.56], [0.19, 4.83, 46.54], [5.84, 2.89, 46.82], [4.0, 6.77, 44.8], [2.19, 0.95, 44.84], [4.0, 2.9, 44.8], [2.18, 4.83, 44.84], [0.26, 6.77, 44.86], [5.87, 0.95, 44.77], [0.26, 2.9, 44.86], [5.87, 4.82, 44.77], [2.13, 0.96, 42.94], [4.03, 0.96, 42.94], [2.13, 6.76, 42.94], [2.13, 4.83, 42.94], [4.03, 4.83, 42.94], [2.13, 2.89, 42.94], [5.92, 0.96, 42.94], [0.24, 0.96, 42.94], [5.92, 6.76, 42.94], [5.92, 4.83, 42.94], [0.24, 4.83, 42.94], [5.92, 2.89, 42.94], [4.03, 6.76, 41.07], [2.13, 0.96, 41.07], [4.03, 2.89, 41.07], [2.13, 4.83, 41.07], [0.24, 6.76, 41.07], [5.92, 0.96, 41.07], [0.24, 2.89, 41.07], [5.92, 4.83, 41.07], [2.13, 0.96, 39.2], [4.03, 0.96, 39.2], [2.13, 6.76, 39.2], [2.13, 4.83, 39.2], [4.03, 4.83, 39.2], [2.13, 2.89, 39.2], [5.92, 0.96, 39.2], [0.24, 0.96, 39.2], [5.92, 6.76, 39.2], [5.92, 4.83, 39.2], [0.24, 4.83, 39.2], [5.92, 2.89, 39.2], [4.03, 6.76, 37.32], [2.13, 0.96, 37.32], [4.03, 2.89, 37.32], [2.13, 4.83, 37.32], [0.24, 6.76, 37.32], [5.92, 0.96, 37.32], [0.24, 2.89, 37.32], [5.92, 4.83, 37.32], [2.12, 0.95, 35.46], [4.03, 1.07, 35.41], [2.25, 6.76, 35.53], [2.13, 4.83, 35.46], [4.03, 4.71, 35.41], [2.02, 2.89, 35.4], [5.92, 0.97, 35.44], [0.23, 0.84, 35.48], [5.82, 6.76, 35.41], [5.92, 4.8, 35.45], [0.23, 4.94, 35.49], [6.03, 2.89, 35.47], [4.04, 6.76, 33.59], [2.04, 0.83, 33.6], [4.05, 2.89, 33.51], [2.06, 4.96, 33.61], [0.22, 6.77, 33.63], [5.99, 1.0, 33.54], [0.23, 2.89, 33.53], [6.0, 4.77, 33.55], [2.15, 0.97, 31.81], [3.96, 0.82, 31.81], [1.99, 6.76, 31.45], [2.17, 4.82, 31.82], [4.0, 4.96, 31.83], [2.19, 2.89, 31.83], [5.8, 0.93, 31.67], [0.32, 1.08, 31.51], [6.04, 6.76, 31.82], [5.83, 4.83, 31.67], [0.33, 4.71, 31.56], [5.88, 2.88, 31.71], [0.0, 6.79, 30.0], [6.0, 0.84, 29.82], [7.24, 2.84, 29.83], [6.09, 4.92, 29.79]], "largest_force_eV_per_A": 0.072}, "notes_on_the_results": {"warnings": ["Na₂S₅'s bare levels, and so the dipole, are those of its partly filled plane, and may be far from a real surface's. So may the line-up, where the crystals hardly bond.", "LaAlO₃'s bare levels, and so the dipole, are those of its partly filled plane, and may be far from a real surface's. So may the line-up, where the crystals hardly bond.", "The joined cell has rearranged, moving an atom of Na in Na₂S₅ by 3.6 Å, and another search could end elsewhere."]}, "run_times": ["structure search with the learned potential PET-MAD and D3 (312 atoms): 1,666 s on 16 vCPUs (AMD EPYC).", "r²SCAN+rVV10 potentials and edges of a bulk crystal in our DFT code, 2 runs (5 to 28 atoms): 4 to 12 s each on 16 vCPUs (AMD EPYC).", "HSE06 band edges of a bulk crystal in our DFT code (28 atoms): 9 s on 60 vCPUs (AMD EPYC).", "HSE06 band edges of a bulk crystal in our DFT code (5 atoms): 5 s on 16 vCPUs (AMD EPYC).", "r²SCAN+rVV10 relaxation of a slab in our DFT code, 8 runs (112 to 312 atoms): 115 to 3,771 s each on 16 vCPUs (Intel Xeon).", "r²SCAN+rVV10 single point of a slab in our DFT code, 3 runs (312 atoms): 396 to 611 s each on 60 vCPUs (Intel Xeon).", "r²SCAN+rVV10 single point of a slab in our DFT code, 4 runs (112 to 200 atoms): 165 to 325 s each on 16 vCPUs (AMD EPYC, Intel Xeon)."]}